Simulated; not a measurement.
{"title": "Diffusion of Cr through MoP, as an interstitial", "series": ["Cr in conducting borides, oxides and phosphides, between the sites", "Guests in MoP, between the sites"], "method": "Plane-wave PAW DFT in our DFT code, in a neutral periodic cell of the ideal crystal, of fixed size, at 0 K, with no zero-point energy or spin–orbit coupling. The learned potential PET-OMat-S 1.0 proposed starting structures, and gives none of the values. r²SCAN relaxed them with quicker settings: a 2×2×2 k-mesh, a smearing of 0.2 eV, coarser grids, larger cores for a host's late metals, and plane waves that fade out around 390 eV. r²SCAN's energies are single points at those structures, on a 5×5×5 mesh (interpolated from a coarser one) with that cutoff at 510 eV and a search for lower electronic and magnetic states, and are extrapolated from a smearing of 0.1 eV to none. PBEsol, RPBE and optB86b-vdW gave single points on the coarse mesh, with spin only where r²SCAN has moments and with those structures stretched to each one's own lattice, and take r²SCAN's correction for the mesh.", "search": "The potential found 9 forms and tried 21 paths between them. r²SCAN then made 9 relaxations, screened the saddles that could matter by single points, and made 8 climbing-image elastic bands, from bent starts. No saddle's vibrations were calculated. The search lets the guest push out a host atom that stays near, but adds no other defect to the ideal crystal. This is diffusion through the perfect lattice, while in a real film grain boundaries are often much faster.", "definitions": "The migration barrier is the highest saddle of the lowest path found on which the guest can travel without end, over the defect's lowest form. The highest saddle over the guest's own element is the solution energy plus the barrier. The guest comes from body-centred cubic Cr, begun antiferromagnetic, whose atoms' moments, in μB, are 2.5 in r²SCAN, 0.0 in PBEsol, 1.4 in RPBE and 0.8 in optB86b-vdW. A relaxation volume is by how much the defect would swell the crystal at a fixed shape (which the bulk modulus also assumes), and directions are on the conventional cell's three axes.", "known_errors": "Interstitials' barriers in compounds haven't been checked against measurements. In tests, a final mesh 1.6 times as dense moved 9 barriers by 0.01 eV on average (0.4% of their size, and 0.03 eV at most), and 21 vacancies' formation energies by 0.03 eV on average (1.4% of their size, and 0.13 eV at most). Cells of twice the size moved 14 barriers by 0.09 eV on average (3.0% of their size, and 0.39 eV at most), and 12 vacancies' formation energies by 0.07 eV on average (2.3% of their size, and 0.29 eV at most). VASP in our DFT code's place moved 7 barriers by 0.01 eV on average (0.3% of their size, and 0.02 eV at most), and 4 vacancies' formation energies by 0.01 eV on average (0.3% of their size, and 0.02 eV at most). The search can miss a lower path or form. Of 53 routes that a test searched again, twice as hard and with other potentials, 4 ended with a saddle or a resting form over 0.1 eV lower, and 2 with one that much higher, by up to 23% of the barrier. ", "host": {"name": "MoP", "structure": "WC type", "space_group": "P-6m2 (187)", "r²SCAN lattice constants, Å": [3.236, 3.236, 3.181], "r²SCAN bulk modulus, GPa": 233, "supercell": "128 sites, at least 12.73 Å from their images", "formation energy, eV per atom": {"r²SCAN": -0.71, "PBEsol": -0.76, "RPBE": -0.63, "optB86b-vdW": -0.69}, "r²SCAN mean Bader charges, e": {"Mo": 0.81, "P": -0.81}, "r²SCAN chemical potentials, in eV from the pure elements'": {"Mo-rich": {"Mo": 0.0, "P": -1.41}, "P-rich": {"Mo": -1.41, "P": 0.0}}}, "values": {"migration barrier, eV": {"r²SCAN": 1.02, "PBEsol": 1.09, "RPBE": 1.01, "optB86b-vdW": 1.02}, "solution energy, eV": {"r²SCAN": 5.03, "PBEsol": 4.78, "RPBE": 4.61, "optB86b-vdW": 4.66}, "highest saddle over the guest's own element, eV": {"r²SCAN": 6.04, "PBEsol": 5.88, "RPBE": 5.62, "optB86b-vdW": 5.68}, "directions": "That barrier is for travel along [0 0 1] or any equivalent.", "migration barrier in all three dimensions, eV": {"r²SCAN": 1.82, "PBEsol": 1.79, "RPBE": 1.69, "optB86b-vdW": 1.74}, "agreement": "r²SCAN, PBEsol, RPBE and optB86b-vdW put the migration barrier from 1.01 to 1.09 eV, a spread of 8% of r²SCAN's value."}, "rates": {"about": "Each is log₁₀ of a rate in s⁻¹, as ν exp(−E/kT) with that functional's energy. ν is 4.2 THz, the frequency in a sine-shaped well of the limiting hop's r²SCAN height, length and mass. That leaves out the entropy and the number of equivalent hops, which can add two or more decades, and an error of 0.1 eV is 0.75 decades at 400 °C.", "one interstitial's passages over the highest saddle": {"100 °C": {"r²SCAN": -1.1, "PBEsol": -2.1, "RPBE": -1.0, "optB86b-vdW": -1.2}, "400 °C": {"r²SCAN": 5.0, "PBEsol": 4.4, "RPBE": 5.1, "optB86b-vdW": 5.0}, "800 °C": {"r²SCAN": 7.8, "PBEsol": 7.5, "RPBE": 7.9, "optB86b-vdW": 7.8}}}, "the lowest form, in r²SCAN": {"form": "The guest lies off the sites, 1.91 Å from the nearest.", "guest's nearest atoms' distances, Å": {"P": [2.13, 2.13, 2.13], "Mo": [2.35, 2.35, 2.36]}, "guest's Bader charge, e": 0.37, "guest's Bader volume, Å³": 9.1, "guest's moment, μB": 0.0, "relaxation volume, Å³": 15.8, "atoms around the guest (x y z from it, Å)": "P -1.80 1.04 0.46; P 1.80 1.04 0.46; P 0.00 -2.08 0.46; Mo 0.01 2.03 -1.19; Mo -1.75 -1.02 -1.19; Mo 1.76 -1.02 -1.19; Mo 0.00 1.90 2.02; Mo -1.65 -0.96 2.02; Mo 1.65 -0.96 2.02; P -1.63 0.94 -2.72; P 1.64 0.94 -2.72; P 0.00 -1.89 -2.72"}, "the highest saddle, in r²SCAN": {"on a hop in which": "the guest moves 2.32 Å", "guest's nearest atoms' distances, Å": {"Mo": [2.21, 2.21, 2.21], "P": [2.45, 2.45, 2.45, 2.45, 2.45, 2.46]}, "guest's Bader charge, e": 0.67, "guest's Bader volume, Å³": 8.3, "guest's moment, μB": 1.23, "relaxation volume, Å³": 17.6, "guest's moment in the other methods, μB": {"PBEsol": 0.0, "RPBE": 0.75, "optB86b-vdW": 0.3}, "atoms around the guest (x y z from it, Å)": "Mo 1.92 -1.11 0.00; Mo 0.00 2.21 0.00; Mo -1.92 -1.11 0.00; P 0.00 -1.89 1.57; P 1.63 0.95 1.57; P 0.00 -1.89 -1.57; P 1.63 0.95 -1.57; P -1.64 0.95 1.57; P -1.64 0.95 -1.57"}, "path": {"about": "Energies here are r²SCAN's with the quicker settings, over form A, which is the lowest with the final ones. These hops can be repeated without end, and each round advances the guest by 3.18 Å along [0 0 1] on average.", "forms": {"A": {"energy, eV": 0.0, "form": "The guest lies off the sites, 1.91 Å from the nearest."}}, "hops": [{"from": "A", "to": "A", "in which": "the guest moves 2.32 Å", "top, eV": 1.01}, {"from": "A", "to": "A", "in which": "the guest moves 0.86 Å", "top, eV": 0.09}]}, "run_times": ["r²SCAN relaxation of the perfect supercell, in our DFT code (128 atoms): 72 s on 16 vCPUs (AMD EPYC).", "r²SCAN single points at the full cutoff, on the fine mesh with a search for lower electronic states, and on the coarse mesh, in our DFT code (128 atoms): 752 s on 32 vCPUs (AMD EPYC).", "single points in PBEsol, RPBE, optB86b-vdW, in our DFT code (128 atoms): 241 s on 8 vCPUs (AMD EPYC).", "relaxations of a reference crystal or molecule in each functional, in our DFT code, 8 runs (1 to 8 atoms): 6 to 78 s each on 8 vCPUs (AMD EPYC).", "a search for forms and paths with the learned potential PET-OMat-S 1.0, which only proposes structures (129 atoms): 386 s on 8 vCPUs (Intel Xeon).", "a stretch of the search for the lowest path, which is many r²SCAN relaxations and elastic bands, in our DFT code (129 atoms): 814 s on one H100.", "r²SCAN single points at the full cutoff, on the fine mesh with a search for lower electronic states, and on the coarse mesh, in our DFT code, 4 runs (129 atoms): 34 to 45 s each on one H100.", "single points in PBEsol, RPBE, optB86b-vdW, in our DFT code (129 atoms): 99 s on one H100."]}